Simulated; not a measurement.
{"series": "Guests at the Σ11 (113)[1-10] symmetric tilt boundary of Ag (fcc)", "what_changes": "the guest", "about": "These values are gathered from the members' own records, and the series may have further members that aren't given here. A pair of members is compared in the methods that have both. The methods disagree on it if two put it in opposite orders, each by more than any stated margin, and it's otherwise too close to tell if one is within that margin. Signs are counted likewise. A percentage is null where the mean size is within the margin. Agreement between methods doesn't show that they're right.", "quantities": [{"quantity": "segregation energy, in eV: the guest's lowest form at the boundary less its lowest in the bulk, so negative where it's bound", "methods_and_checks": ["r²SCAN relaxations, from a learned potential's search, with the other methods as single points on those structures, scaled to their own lattices. They're at 0 K, with one guest in a small periodic cell. In our tests on 14 cases in metals, twice the area moved the lowest segregation energy by 0.04 eV on average (6% of the mean size, and at most 0.20 eV), and the change in the work of separation by 0.05 eV on average (5% of the mean size, and at most 0.39 eV). Harder searches on other potentials found a form over 0.05 eV lower, in the bulk or at the boundary, in none of 40 random cases, and on the faces in 1 of 40. This sort missed its lab check, of segregation energies in metals. Differences between guests' enthalpies in one metal were off by 0.43 eV, or 139% of their measured size. The median of three of our higher-energy boundaries stood for a polycrystal. Ours is the lowest site's energy at 0 K, while a measurement is made hot, and averages over many sites."], "members": [{"member": "H", "r²SCAN": -0.08, "PBEsol": -0.09, "RPBE": -0.06}, {"member": "B", "r²SCAN": -0.52, "PBEsol": -0.64, "RPBE": -0.37}, {"member": "C", "r²SCAN": -0.31, "PBEsol": -0.4, "RPBE": -0.18}, {"member": "N", "r²SCAN": -0.36, "PBEsol": -0.48, "RPBE": -0.26}, {"member": "O", "r²SCAN": -0.47, "PBEsol": -0.63, "RPBE": -0.4}, {"member": "P", "r²SCAN": -0.07, "PBEsol": -0.13, "RPBE": -0.06}, {"member": "S", "r²SCAN": -0.09, "PBEsol": -0.13, "RPBE": -0.08}, {"member": "Cl", "r²SCAN": -0.2, "PBEsol": -0.24, "RPBE": -0.19}], "agreement": {"margin": 0.05, "all methods": {"on_each_member's_sign": {"agree": 8, "disagree": 0}, "on_each_pair's_order": {"agree": 22, "disagree": 0, "too_close_to_tell": 6}}, "PBEsol against r²SCAN": {"on_each_member's_sign": {"agree": 8, "disagree": 0}, "on_each_pair's_order": {"agree": 23, "disagree": 0, "too_close_to_tell": 5}, "mean_difference": -0.08, "mean_absolute_difference_as_percent_of_the_mean_size": 30.5, "mean_absolute_difference_in_changes_between_members_as_percent_of_their_mean_size": 28.6}, "RPBE against r²SCAN": {"on_each_member's_sign": {"agree": 8, "disagree": 0}, "on_each_pair's_order": {"agree": 22, "disagree": 0, "too_close_to_tell": 6}, "mean_difference": 0.0625, "mean_absolute_difference_as_percent_of_the_mean_size": 23.8, "mean_absolute_difference_in_changes_between_members_as_percent_of_their_mean_size": 31.6}}}, {"quantity": "change in the ideal work of separation, in eV for each guest, when the boundary is parted into two free faces, with the guest in its lowest form on or just under either face", "methods_and_checks": ["r²SCAN relaxations, from a learned potential's search, with the other methods as single points on those structures, scaled to their own lattices. They're at 0 K, with one guest in a small periodic cell. In our tests on 14 cases in metals, twice the area moved the lowest segregation energy by 0.04 eV on average (6% of the mean size, and at most 0.20 eV), and the change in the work of separation by 0.05 eV on average (5% of the mean size, and at most 0.39 eV). Harder searches on other potentials found a form over 0.05 eV lower, in the bulk or at the boundary, in none of 40 random cases, and on the faces in 1 of 40. This sort passed its lab check, of the sign of a guest's effect on cohesion in metals. Most of those measurements are loose, and the size of the change is unchecked."], "members": [{"member": "H", "r²SCAN": -0.49, "PBEsol": -0.38, "RPBE": -0.44}, {"member": "B", "r²SCAN": 0.29, "PBEsol": 0.39, "RPBE": 0.3}, {"member": "C", "r²SCAN": 0.0, "PBEsol": -0.01, "RPBE": -0.05}, {"member": "N", "r²SCAN": -0.13, "PBEsol": -0.23, "RPBE": -0.19}, {"member": "O", "r²SCAN": -0.41, "PBEsol": -0.58, "RPBE": -0.44}, {"member": "P", "r²SCAN": -0.71, "PBEsol": -0.67, "RPBE": -0.55}, {"member": "S", "r²SCAN": -1.26, "PBEsol": -1.28, "RPBE": -1.1}, {"member": "Cl", "r²SCAN": -1.87, "PBEsol": -1.99, "RPBE": -1.78}], "agreement": {"margin": 0.05, "all methods": {"on_each_member's_sign": {"agree": 7, "disagree": 0, "too_close_to_tell": 1}, "on_each_pair's_order": {"agree": 27, "disagree": 1}}, "PBEsol against r²SCAN": {"on_each_member's_sign": {"agree": 7, "disagree": 0, "too_close_to_tell": 1}, "on_each_pair's_order": {"agree": 27, "disagree": 1}, "mean_difference": -0.0212, "mean_absolute_difference_as_percent_of_the_mean_size": 13.0, "mean_absolute_difference_in_changes_between_members_as_percent_of_their_mean_size": 15.0}, "RPBE against r²SCAN": {"on_each_member's_sign": {"agree": 7, "disagree": 0, "too_close_to_tell": 1}, "on_each_pair's_order": {"agree": 27, "disagree": 0, "too_close_to_tell": 1}, "mean_difference": 0.0412, "mean_absolute_difference_as_percent_of_the_mean_size": 11.8, "mean_absolute_difference_in_changes_between_members_as_percent_of_their_mean_size": 12.9}}}]}